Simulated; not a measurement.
{"property": "segregation of a dopant, solute or vacancy to a planar fault", "host": "W", "host_structure": "bcc", "fault": "top of the slip by 1/2[1 -1 1] on (1 1 0)", "guest": "In on a site of W", "series": ["Guests on sites of W at the top of the slip by 1/2[1 -1 1] on (1 1 0) in bcc W"], "definition": "A segregation energy is that of the cell with the guest at a site, less that with it at the reference, 10.2 Å from the fault's middle. A negative one means that the fault binds the guest. The crystal has slipped by 0.50 of the vector, where its energy is highest, so a negative one lowers the barrier to slip.", "method": "r²SCAN, with plane waves and PAW, in a fixed periodic cell of 120 sites, in which the faults lie 23 Å apart and the guest 9.0 Å from its images. The learned potential PET-MAD, which knows no charge, relaxed 15 starts, with the guest or its neighbours pushed off each site. r²SCAN relaxed every atom, from each ideal site, keeping each start's symmetry, with each atomic plane's centre held sideways. The plane waves faded out smoothly about a cutoff of 360 eV, with Gaussian smearing of 0.2 eV, and energies are taken to zero width. It was relaxed on 4×3×1 k-points, and its energy is on 7×6×2 (generalised). The DFT code's search for lower electronic states ran on each final structure, on the coarser mesh, and included magnetic ones. PBEsol and RPBE repeated the main sites as single points on r²SCAN's structures, at 330 and 330 eV. The structures were scaled by 0.995 for PBEsol and 1.009 for RPBE, which brings the pure host to that functional's own volume. There is no spin–orbit coupling, and no vibration or temperature. Neighbours are listed out to 3.35 Å, or to 1.22 times the nearest one's distance if that is more.", "known_errors": "These segregation energies haven't been checked against measurements. Wider or longer cells, or denser k-meshes, moved the energies of ten substitutional solutes in nonmagnetic elemental metals by 0.005 eV (5%) on average, and at most by 0.02. Larger cells weren't tried in compounds. A search with three times the starts and no symmetry changed one of 13 cases drawn at random, none of them an interstitial, by over 0.01 eV. That was Ni in TiN, by 0.06, which can leave its site in several directions. A metal's expansion is an estimate, corrected by the finer mesh's stress and a guessed stiffness, and can differ by 0.05 Å from its relaxed structure's.", "segregation_energy_on_the_site_nearest_the_fault's_middle_eV": {"r2SCAN": -0.904, "PBEsol": -0.841, "RPBE": -0.826}, "agreement": "The methods agree on the sign. They span 0.078, or 9% of their mean size.", "sites": [{"height_ang": -1.22, "segregation_energy_eV": {"r2SCAN": -0.904, "PBEsol": -0.841, "RPBE": -0.826}, "r2SCAN": {"without_the_guest": {"neighbours_ang": "6 W at 2.744, 2 W at 2.796, 4 W at 3.169", "bader_charge_e": 0.0}, "neighbours_ang": "2 W at 2.795, 2 W at 2.803, 2 W at 2.808, 2 W at 2.861, 2 W at 3.156, 2 W at 3.163", "move_off_the_site_ang": 0.02, "bader_charge_e": 0.04, "segregation_on_the_coarser_mesh_eV": -0.937}}, {"height_ang": -3.46, "segregation_energy_eV": {"r2SCAN": -0.009, "PBEsol": 0.025, "RPBE": 0.015}, "r2SCAN": {"without_the_guest": {"neighbours_ang": "2 W at 2.738, 6 W at 2.744, 2 W at 3.164, 4 W at 3.169", "bader_charge_e": 0.0}, "neighbours_ang": "2 W at 2.808, 3 W at 2.813, 2 W at 2.817, 1 W at 2.822, 1 W at 3.125, 1 W at 3.130, 4 W at 3.156", "move_off_the_site_ang": 0.02, "bader_charge_e": 0.08, "segregation_on_the_coarser_mesh_eV": 0.001}}, {"height_ang": -5.69, "segregation_energy_eV": {"r2SCAN": 0.056}, "r2SCAN": {"without_the_guest": {"neighbours_ang": "2 W at 2.738, 6 W at 2.744, 4 W at 3.166, 2 W at 3.169", "bader_charge_e": 0.0}, "neighbours_ang": "4 W at 2.807, 4 W at 2.811, 2 W at 3.143, 3 W at 3.151, 1 W at 3.157", "move_off_the_site_ang": 0.0, "bader_charge_e": 0.1, "segregation_on_the_coarser_mesh_eV": 0.061}}, {"height_ang": -7.93, "segregation_energy_eV": {"r2SCAN": 0.023}, "r2SCAN": {"without_the_guest": {"neighbours_ang": "8 W at 2.745, 6 W at 3.169", "bader_charge_e": 0.0}, "neighbours_ang": "2 W at 2.807, 5 W at 2.812, 1 W at 2.817, 4 W at 3.149, 2 W at 3.155", "move_off_the_site_ang": 0.0, "bader_charge_e": 0.1, "segregation_on_the_coarser_mesh_eV": 0.029}}, {"height_ang": -10.18, "role": "the reference", "stands_at_eV": 0.0, "r2SCAN": {"without_the_guest": {"neighbours_ang": "8 W at 2.744, 6 W at 3.169", "bader_charge_e": 0.0}, "neighbours_ang": "4 W at 2.809, 4 W at 2.813, 3 W at 3.149, 3 W at 3.154", "move_off_the_site_ang": 0.0, "bader_charge_e": 0.1}}], "change_in_the_fault's_energy_for_each_percent_of_those_sites_mJ_per_m2": {"about": "It's an estimate for dilute guests spread at random, with no segregation. One part sums the energies on the 6 atomic planes of W nearest the fault, and is uncertain by about 3.1, from the reference alone. The other is from the clean fault's energies in the DFT code under biaxial strains of ±2%, as each per cent changes the lattice by +0.072%, taken as alike along all axes.", "r2SCAN": -37.3, "its_parts": {"from_the_sites": -38.7, "from_the_lattice": 1.4}}, "relaxation_volume_at_the_reference_from_the_cell's_pressure_r2SCAN_ang3": 3.4, "clean_fault_r2SCAN": {"energy_mJ_per_m2": 1942, "expansion_along_the_normal_ang": 0.18, "volume_for_each_site_ang3": 16.04}, "perfect_crystal_r2SCAN": {"space_group": "Im-3m (229)", "unstrained_cell_to_which_the_indices_refer": {"a_ang": 3.169, "b_ang": 3.169, "c_ang": 3.169, "alpha": 90.0, "beta": 90.0, "gamma": 90.0}, "bulk_modulus_at_fixed_shape_and_sites_GPa": 319}, "structures_r2SCAN": {"about": "The atoms are those nearest the guest, in Å from it, with z along the fault's normal.", "cell_ang": [[7.318, -5.175, 0.0], [1.83, 10.35, 0.0], [0.457, -1.294, 22.59]], "at_a_height_of_-1.22_ang": ["In 0.000 0.000 0.000", "W 2.793 -0.003 0.030", "W -2.796 -0.004 0.027", "W 1.393 -0.020 2.430", "W -1.401 0.017 2.428", "W 0.927 1.321 -2.297", "W -0.931 -1.324 -2.297", "W -0.940 2.700 -0.035", "W 0.935 -2.705 -0.034", "W 1.812 -1.281 -2.243", "W -1.817 1.278 -2.243", "W 1.811 2.591 -0.032", "W -1.817 -2.591 -0.031", "W 0.474 2.606 2.428", "W -0.479 -2.610 2.429", "W 2.280 -2.569 2.400", "W -2.283 2.570 2.404", "W -3.660 2.587 -0.044", "W 3.662 1.291 -2.267", "W -3.666 -1.296 -2.269", "W -0.010 3.892 -2.273", "W -0.002 -0.001 -4.508", "W 0.007 -3.894 -2.273", "W 3.207 2.587 2.405", "W -3.209 -2.593 2.407", "W 4.127 0.005 2.444", "W -0.460 1.290 4.659", "W 0.457 -1.294 4.659"], "at_the_reference": ["In 0.000 0.000 0.000", "W -0.940 2.644 0.000", "W 2.809 -0.006 -0.002", "W 0.936 1.322 -2.296", "W 0.937 -2.650 0.000", "W 0.937 1.321 2.298", "W -2.812 -0.001 0.000", "W -0.940 -1.329 -2.295", "W -0.939 -1.327 2.298", "W -1.817 1.281 -2.227", "W 1.815 -1.287 -2.227", "W 1.820 2.571 0.000", "W -1.818 1.282 2.232", "W 1.816 -1.288 2.232", "W -1.822 -2.577 0.000", "W 3.658 -2.591 0.000", "W -0.005 3.888 -2.245", "W 3.669 1.290 -2.246", "W -0.004 3.888 2.249", "W 3.669 1.290 2.249", "W -3.671 -1.296 -2.245", "W 0.003 -3.893 -2.245", "W 0.002 -3.893 2.249", "W -3.672 -1.296 2.249", "W -0.001 -0.003 -4.497", "W -0.002 -0.003 4.498"]}, "run_times": ["r²SCAN relaxation of the perfect crystal, in the DFT code (1 atoms): 11 s on 8 vCPUs (AMD EPYC).", "r²SCAN single points of the perfect crystal, in the DFT code (10 atoms): 65 s on 8 vCPUs (AMD EPYC).", "r²SCAN relaxations and single points along a slip, in the DFT code (10 atoms): 634 s on 16 vCPUs (AMD EPYC).", "a search of a guest's sites and forms on the learned potential PET-MAD (120 atoms): 37 s on 16 vCPUs (Intel Xeon).", "r²SCAN runs of the wide cell without a guest, in the DFT code, 2 runs (120 atoms): 792 to 864 s each on 16 vCPUs (AMD EPYC, Intel Xeon).", "r²SCAN relaxation and single point of a guest at one site, in the DFT code, 5 runs (120 atoms): 1,229 to 4,561 s each on 16 vCPUs (AMD EPYC, Intel Xeon, Intel Xeon 6975P-C, Intel Xeon Platinum 8259CL).", "PBEsol search for the perfect crystal's volume, in the DFT code (1 atoms): 5 s on 8 vCPUs (AMD EPYC).", "PBEsol single points on r²SCAN's structures, in the DFT code, 3 runs (120 atoms): 716 to 1,744 s each on 16 vCPUs (AMD EPYC 9755, Intel Xeon, Intel Xeon 6975P-C).", "RPBE search for the perfect crystal's volume, in the DFT code (1 atoms): 5 s on 8 vCPUs (AMD EPYC).", "RPBE single points on r²SCAN's structures, in the DFT code, 3 runs (120 atoms): 660 to 1,815 s each on 16 vCPUs (AMD EPYC, Intel Xeon Platinum 8259CL)."]}